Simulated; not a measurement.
{"series": "Selective deposition: Hf(NMe₂)₄ [tetrakis(dimethylamido)hafnium] on a layer of SiMe₃Cl [chlorotrimethylsilane] on each surface", "what_changes": "the surface", "about": "These values are gathered from the members' own records, and the series may have further members that aren't given here. A pair of members is compared in the methods that have both. The methods disagree on it if two put it in opposite orders, each by more than any stated margin, and it's otherwise too close to tell if one is within that margin. Signs are counted likewise. A percentage is null where the mean size is within the margin. Agreement between methods doesn't show that they're right.", "quantities": [{"quantity": "the whole precursor's adsorption energy on the full layer, in eV", "methods_and_checks": ["Plane-wave PAW DFT on slabs in the DFT code. Learned potentials proposed the structures, r²SCAN+rVV10 converged them, and any other method is a single point on those. Energies have no zero-point terms. Each member has the fastest of its searched reactions, by transition-state theory at 250 °C and 10 Pa, so the sort can change along the series. A product can fall back until its by-product leaves, or until a further step uses it up, which is assumed to take a second. An H atom that splits off an arriving molecule on a metal is assumed not to return. The layer is one packing in a small periodic cell, on an ideal slab, and a missing molecule repeats in every cell. A real layer has a range of gaps, and boundaries and dirt, and can spread aside to make room. A co-reactant can also change it, as by hydrolysing a silane's remaining ligands. So these numbers don't say whether a real film grows. No barrier in a layer has been checked against a measurement. Forty cases on layers were searched again, from another seed and with twice the effort. In r²SCAN+rVV10, 76 bound states moved by 0.06 eV on average (5% of the binding), and three were lower by 0.2 to 0.9 eV. 126 reactions' tops moved by 0.15 eV (13% of their mean distance from the gas's level): 12 were lower by 0.2 to 1.3 eV, and 14 higher by 0.2 to 1.0. So the fastest rate at 250 °C moved over a hundredfold on 17 of 75 faces. Both searches share their potentials and their rules for sites, and can miss the same path. These are calculated steps on ideal slabs, and no forecast of whether or where a film grows, even where the methods agree. A rule that we built on such steps called 22 of 50 published cases of selective deposition rightly (44%), where always saying “no selectivity” gets 25."], "members": [{"member": "amorphous HfO₂ with 6.7 OH per nm²", "r²SCAN+rVV10": -0.91, "rev-vdW-DF2": -0.73, "optB88-vdW": -1.19, "HSE06-D3(BJ)": -1.03, "ωB97M-V": -1.07}, {"member": "bare Ru(0001)", "note": "No sound bound state of the whole precursor was found."}, {"member": "bare W(110)", "r²SCAN+rVV10": -0.95, "rev-vdW-DF2": -0.83, "optB88-vdW": -1.14}], "agreement": {"margin": 0.1, "all methods": {"on_each_member's_sign": {"agree": 2, "disagree": 0}, "on_each_pair's_order": {"agree": 0, "disagree": 0, "too_close_to_tell": 1}}, "rev-vdW-DF2 against r²SCAN+rVV10": {"on_each_member's_sign": {"agree": 2, "disagree": 0}, "on_each_pair's_order": {"agree": 0, "disagree": 0, "too_close_to_tell": 1}, "mean_difference": 0.15, "mean_absolute_difference_as_percent_of_the_mean_size": 16.1, "mean_absolute_difference_in_changes_between_members_as_percent_of_their_mean_size": null}, "optB88-vdW against r²SCAN+rVV10": {"on_each_member's_sign": {"agree": 2, "disagree": 0}, "on_each_pair's_order": {"agree": 0, "disagree": 0, "too_close_to_tell": 1}, "mean_difference": -0.235, "mean_absolute_difference_as_percent_of_the_mean_size": 25.3, "mean_absolute_difference_in_changes_between_members_as_percent_of_their_mean_size": null}}}, {"quantity": "the energy of the fastest reaction's top on the full layer, from the reactants, in eV", "methods_and_checks": ["Plane-wave PAW DFT on slabs in the DFT code. Learned potentials proposed the structures, r²SCAN+rVV10 converged them, and any other method is a single point on those. Energies have no zero-point terms. Each member has the fastest of its searched reactions, by transition-state theory at 250 °C and 10 Pa, so the sort can change along the series. A product can fall back until its by-product leaves, or until a further step uses it up, which is assumed to take a second. An H atom that splits off an arriving molecule on a metal is assumed not to return. The layer is one packing in a small periodic cell, on an ideal slab, and a missing molecule repeats in every cell. A real layer has a range of gaps, and boundaries and dirt, and can spread aside to make room. A co-reactant can also change it, as by hydrolysing a silane's remaining ligands. So these numbers don't say whether a real film grows. No barrier in a layer has been checked against a measurement. Forty cases on layers were searched again, from another seed and with twice the effort. In r²SCAN+rVV10, 76 bound states moved by 0.06 eV on average (5% of the binding), and three were lower by 0.2 to 0.9 eV. 126 reactions' tops moved by 0.15 eV (13% of their mean distance from the gas's level): 12 were lower by 0.2 to 1.3 eV, and 14 higher by 0.2 to 1.0. So the fastest rate at 250 °C moved over a hundredfold on 17 of 75 faces. Both searches share their potentials and their rules for sites, and can miss the same path. These are calculated steps on ideal slabs, and no forecast of whether or where a film grows, even where the methods agree. A rule that we built on such steps called 22 of 50 published cases of selective deposition rightly (44%), where always saying “no selectivity” gets 25."], "members": [{"member": "amorphous HfO₂ with 6.7 OH per nm²", "note": "O–H* + Hf(NMe₂)₄ → O–Hf(NMe₂)₃* + HNMe₂. Its top is a constrained structure, and no saddle. Somewhere on its path other bonds changed too, or an inhibitor was pushed up.", "r²SCAN+rVV10": 0.7, "rev-vdW-DF2": 0.79, "optB88-vdW": 0.27, "HSE06-D3(BJ)": 0.57, "ωB97M-V": 0.59}, {"member": "bare W(110)", "note": "Hf(NMe₂)₄ → C₈H₂₃HfN₄* + H*, by C–H scission. Its product has a HfC₈H₂₃N₄ with no bond to the face or the layer. Whether that would stay wasn't calculated. Somewhere on its path inhibitors have moved across the face, with no barrier calculated for that.", "r²SCAN+rVV10": -0.01, "rev-vdW-DF2": 0.14, "optB88-vdW": -0.13}], "agreement": {"margin": 0.1, "all methods": {"on_each_member's_sign": {"agree": 1, "disagree": 1}, "on_each_pair's_order": {"agree": 1, "disagree": 0}}, "rev-vdW-DF2 against r²SCAN+rVV10": {"on_each_member's_sign": {"agree": 1, "disagree": 0, "too_close_to_tell": 1}, "on_each_pair's_order": {"agree": 1, "disagree": 0}, "mean_difference": 0.12, "mean_absolute_difference_as_percent_of_the_mean_size": 33.8, "mean_absolute_difference_in_changes_between_members_as_percent_of_their_mean_size": 8.5}, "optB88-vdW against r²SCAN+rVV10": {"on_each_member's_sign": {"agree": 1, "disagree": 0, "too_close_to_tell": 1}, "on_each_pair's_order": {"agree": 1, "disagree": 0}, "mean_difference": -0.275, "mean_absolute_difference_as_percent_of_the_mean_size": 77.5, "mean_absolute_difference_in_changes_between_members_as_percent_of_their_mean_size": 43.7}}}, {"quantity": "the whole precursor's adsorption energy on the layer with one molecule missing, in eV", "methods_and_checks": ["Plane-wave PAW DFT on slabs in the DFT code. Learned potentials proposed the structures, r²SCAN+rVV10 converged them, and any other method is a single point on those. Energies have no zero-point terms. Each member has the fastest of its searched reactions, by transition-state theory at 250 °C and 10 Pa, so the sort can change along the series. A product can fall back until its by-product leaves, or until a further step uses it up, which is assumed to take a second. An H atom that splits off an arriving molecule on a metal is assumed not to return. The layer is one packing in a small periodic cell, on an ideal slab, and a missing molecule repeats in every cell. A real layer has a range of gaps, and boundaries and dirt, and can spread aside to make room. A co-reactant can also change it, as by hydrolysing a silane's remaining ligands. So these numbers don't say whether a real film grows. No barrier in a layer has been checked against a measurement. Forty cases on layers were searched again, from another seed and with twice the effort. In r²SCAN+rVV10, 76 bound states moved by 0.06 eV on average (5% of the binding), and three were lower by 0.2 to 0.9 eV. 126 reactions' tops moved by 0.15 eV (13% of their mean distance from the gas's level): 12 were lower by 0.2 to 1.3 eV, and 14 higher by 0.2 to 1.0. So the fastest rate at 250 °C moved over a hundredfold on 17 of 75 faces. Both searches share their potentials and their rules for sites, and can miss the same path. These are calculated steps on ideal slabs, and no forecast of whether or where a film grows, even where the methods agree. A rule that we built on such steps called 22 of 50 published cases of selective deposition rightly (44%), where always saying “no selectivity” gets 25."], "members": [{"member": "amorphous HfO₂ with 6.7 OH per nm²", "r²SCAN+rVV10": -1.07, "rev-vdW-DF2": -0.92, "optB88-vdW": -1.37, "HSE06-D3(BJ)": -1.29, "ωB97M-V": -1.19}, {"member": "bare Ru(0001)", "r²SCAN+rVV10": -2.63, "rev-vdW-DF2": -1.95, "optB88-vdW": -2.05}, {"member": "bare W(110)", "r²SCAN+rVV10": -2.42, "rev-vdW-DF2": -2.01, "optB88-vdW": -2.23}], "agreement": {"margin": 0.1, "all methods": {"on_each_member's_sign": {"agree": 3, "disagree": 0}, "on_each_pair's_order": {"agree": 2, "disagree": 1}}, "rev-vdW-DF2 against r²SCAN+rVV10": {"on_each_member's_sign": {"agree": 3, "disagree": 0}, "on_each_pair's_order": {"agree": 2, "disagree": 0, "too_close_to_tell": 1}, "mean_difference": 0.413, "mean_absolute_difference_as_percent_of_the_mean_size": 20.3, "mean_absolute_difference_in_changes_between_members_as_percent_of_their_mean_size": 34.0}, "optB88-vdW against r²SCAN+rVV10": {"on_each_member's_sign": {"agree": 3, "disagree": 0}, "on_each_pair's_order": {"agree": 2, "disagree": 1}, "mean_difference": 0.157, "mean_absolute_difference_as_percent_of_the_mean_size": 17.5, "mean_absolute_difference_in_changes_between_members_as_percent_of_their_mean_size": 56.4}}}, {"quantity": "the energy of the fastest reaction's top on the layer with one molecule missing, from the reactants, in eV", "methods_and_checks": ["Plane-wave PAW DFT on slabs in the DFT code. Learned potentials proposed the structures, r²SCAN+rVV10 converged them, and any other method is a single point on those. Energies have no zero-point terms. Each member has the fastest of its searched reactions, by transition-state theory at 250 °C and 10 Pa, so the sort can change along the series. A product can fall back until its by-product leaves, or until a further step uses it up, which is assumed to take a second. An H atom that splits off an arriving molecule on a metal is assumed not to return. The layer is one packing in a small periodic cell, on an ideal slab, and a missing molecule repeats in every cell. A real layer has a range of gaps, and boundaries and dirt, and can spread aside to make room. A co-reactant can also change it, as by hydrolysing a silane's remaining ligands. So these numbers don't say whether a real film grows. No barrier in a layer has been checked against a measurement. Forty cases on layers were searched again, from another seed and with twice the effort. In r²SCAN+rVV10, 76 bound states moved by 0.06 eV on average (5% of the binding), and three were lower by 0.2 to 0.9 eV. 126 reactions' tops moved by 0.15 eV (13% of their mean distance from the gas's level): 12 were lower by 0.2 to 1.3 eV, and 14 higher by 0.2 to 1.0. So the fastest rate at 250 °C moved over a hundredfold on 17 of 75 faces. Both searches share their potentials and their rules for sites, and can miss the same path. These are calculated steps on ideal slabs, and no forecast of whether or where a film grows, even where the methods agree. A rule that we built on such steps called 22 of 50 published cases of selective deposition rightly (44%), where always saying “no selectivity” gets 25."], "members": [{"member": "amorphous HfO₂ with 6.7 OH per nm²", "note": "O–H* + Hf(NMe₂)₄ → O–Hf(NMe₂)₃* + HNMe₂. Its top is a constrained structure, and no saddle.", "rev-vdW-DF2": -0.61, "optB88-vdW": -1.1, "HSE06-D3(BJ)": -1.22, "ωB97M-V": -1.37}, {"member": "bare Ru(0001)", "note": "Hf(NMe₂)₄ → C₈H₂₃HfN₄* + H*, by C–H scission. Somewhere on its path inhibitors have moved across the face, with no barrier calculated for that.", "r²SCAN+rVV10": -2.14, "rev-vdW-DF2": -1.39, "optB88-vdW": -1.3}, {"member": "bare W(110)", "note": "Hf(NMe₂)₄ → C₈H₂₃HfN₄* + H*, by C–H scission. Somewhere on its path inhibitors have moved across the face, with no barrier calculated for that.", "r²SCAN+rVV10": -2.01, "rev-vdW-DF2": -1.62, "optB88-vdW": -1.75}]}]}